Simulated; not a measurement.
{"formula": "K8PbTe6", "space_group": "I-42m", "property": "Bader charges", "method": {"name": "r²SCAN+rVV10, with Bader's analysis of the density", "program": "our DFT code", "known_error": "In our tests on over 100 crystals, our DFT code's and VASP's mean charges of an element differed by 0.01 e in the median, and by about 0.3 e at most, in perchlorates, where our DFT code's match a calculation with all the electrons."}, "notes": ["Sites are numbered by element in the order of the structure's list, and are given only where an element's atoms differ by 0.05 e or more.", "A Bader charge is not an oxidation state: in a salt it's usually smaller, and in an alloy it also counts how the atoms share the space.", "Our own script averages the atoms' charges, and gives any maximum of the density on a bond between two like atoms of a non-metal or metalloid to those atoms.", "Electrons between the atoms, as in an electride, count as an atom's unless the density has a maximum there.", "The values leave out spin–orbit coupling."], "structure": {"cell": {"a": 13.326, "c": 6.194}, "sites": [["K", "16j", 0.0862, 0.2749, 0.2601], ["Pb", "2a", 0, 0, 0], ["Te", "4c", 0, 0.5, 0], ["Te", "8i", 0.1506, 0.1506, 0.7662]], "relaxed_in": "r²SCAN+rVV10", "starting_structure": "a guess, made by putting other elements into another crystal's structure, and relaxing or resizing it with learned potentials"}, "values": {"mean_charges_e": {"K": 0.77, "Pb": 0.62, "Te": -1.14}, "charges_of_unlike_sites_e": {"Te1": -0.86, "Te2": -1.28}, "mean_basin_volumes_Å3": {"K": 22.6, "Pb": 36.1, "Te": 55.4}}, "ground_state": {"method": "r²SCAN+rVV10", "program": "our DFT code", "energy_above_hull_meV_per_atom": 0, "magnetic_order": "none"}, "run_times": {"this_property": ["Our DFT code, r²SCAN+rVV10 single point with Bader charges (15 atoms, 160 k-points): 39 s on 16 vCPUs (Intel Xeon)."]}}